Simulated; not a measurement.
{"subject": "Segregation of Cl to the (11-24)[1-100] symmetric tilt boundary of Ru (hcp)", "series": ["Guests at the (11-24)[1-100] symmetric tilt boundary of Ru (hcp), in which the guest changes", "Cl at the grain boundaries of Ru (hcp), in which the boundary changes", "Cl at the (11-24)[1-100] symmetric tilt boundary of hcp metals, in which the host changes"], "method": "Plane-wave PAW r²SCAN, at a cutoff of 450 eV, with no spin–orbit coupling, zero-point energy or entropy. The periodic cell has 120 sites and one guest for every 0.65 nm² of the boundary, 8.3 Å from its images. Its size is fixed, and its second boundary, whose atoms are held, is 12.9 Å away. The learned potential PET-MAD proposed forms at the boundary from 51 starts. r²SCAN relaxed 7 of those forms, mostly the likeliest to be lowest. The perfect crystal, in a cell of 96 sites, was searched likewise. The starts had the guest both on sites and in holes, and an atom that it replaces goes to the perfect crystal. A guest beside a vacancy wasn't tried, and a large one may lie lower there. Relaxations ran to 0.015 eV/Å, looser than the program's default, on 6 k-points with a Gaussian smearing of 0.25 eV. Each energy is a single point on 34 k-points, at a smearing of 0.15 eV, with a search for lower electronic states, extrapolated to no smearing. In those the program solves a few k-points and interpolates to the rest, which isn't its default, and the search's trials take a coarser mesh. The other cells' meshes are about as dense. The other methods are such single points on r²SCAN's lowest structures, scaled to their own volume of Ru: PBEsol (390 eV, lengths × 0.9954) and RPBE (390 eV, lengths × 1.0116). Neighbours are an element's atoms up to 1.25 times as far as its nearest. A segregation energy is a form's energy less that of the guest's lowest form in the perfect crystal, so a negative one means that the boundary binds it. Whether the guest would dissolve or precipitate isn't tested.", "known_errors": "In our tests on 14 cases in metals, twice the area moved the lowest segregation energy by 0.04 eV on average (6% of the mean size, and at most 0.20 eV), and the change in the work of separation by 0.05 eV on average (5% of the mean size, and at most 0.39 eV). Harder searches on other potentials found a form over 0.05 eV lower, in the bulk or at the boundary, in none of 40 random cases, and on the faces in 1 of 40.", "lab_check": "This sort missed its lab check, of segregation energies in metals. Differences between guests' enthalpies in one metal were off by 0.43 eV, or 139% of their measured size. The median of three of our higher-energy boundaries stood for a polycrystal. Ours is the lowest site's energy at 0 K, while a measurement is made hot, and averages over many sites.", "clean_boundary": {"method": "r²SCAN", "crystal": "hcp", "disorientation_deg": 76.47, "energy_J_m2": 1.985, "excess_volume_A": 0.33, "work_of_separation_J_m2": 5.03, "roomiest_hole_radius_A": 2.19, "roomiest_hole_radius_in_the_bulk_A": 1.89, "repeat_in_coincidence_cells": 1, "found_by": "A search of 1,062 trials on interatomic potentials, ranked by the learned PET-MAD, varied the grains' slide, the boundary's number of atoms and its repeat, at the crystal's composition. r²SCAN relaxed the lowest candidates, and this is the lowest of those that ended soundly, or the simplest that ties with it."}, "in_the_perfect_crystal": [{"form": "in place of Ru", "r²SCAN": {"site_without_the_guest": {"neighbours": "12 Ru at a mean 2.67 Å", "Voronoi_volume_A3": 13.5}, "guest_off_that_site_A": 0.53, "guest_to_neighbours_A": {"Ru": [2.31, 2.31, 2.31, 2.82, 2.82, 2.82, 2.82, 2.83, 2.83]}, "guest_Voronoi_volume_A3": 14.2, "largest_move_of_the_host_A": 0.08, "guest_Bader_charge_e": -0.48}}], "at_the_boundary": [{"form": "in place of Ru, 1.2 Å from the plane", "such_places_per_nm2": 12.4, "r²SCAN": {"site_without_the_guest": {"neighbours": "10 Ru at a mean 2.63 Å", "Voronoi_volume_A3": 14.0}, "guest_off_that_site_A": 0.4, "guest_to_neighbours_A": {"Ru": [2.31, 2.34, 2.4, 2.47, 2.59, 2.73]}, "guest_Voronoi_volume_A3": 14.4, "largest_move_of_the_host_A": 0.15, "guest_Bader_charge_e": -0.56, "segregation_energy_eV": -1.89}}, {"form": "in place of Ru, on the plane (the roomiest site)", "such_places_per_nm2": 6.2, "r²SCAN": {"site_without_the_guest": {"neighbours": "12 Ru at a mean 2.77 Å", "Voronoi_volume_A3": 15.5}, "guest_off_that_site_A": 0.76, "guest_to_neighbours_A": {"Ru": [2.33, 2.33, 2.5, 2.51, 2.88, 2.88]}, "guest_Voronoi_volume_A3": 16.5, "largest_move_of_the_host_A": 0.13, "guest_Bader_charge_e": -0.5, "segregation_energy_eV": -1.77}}, {"form": "in place of Ru, 0.8 Å from the plane", "such_places_per_nm2": 12.4, "r²SCAN": {"site_without_the_guest": {"neighbours": "11 Ru at a mean 2.68 Å", "Voronoi_volume_A3": 14.6}, "guest_off_that_site_A": 1.0, "guest_to_neighbours_A": {"Ru": [2.34, 2.4, 2.56, 2.6, 2.63, 2.63]}, "guest_Voronoi_volume_A3": 15.7, "largest_move_of_the_host_A": 0.18, "guest_Bader_charge_e": -0.52, "segregation_energy_eV": -1.3}}, {"form": "interstitial, on the plane", "such_places_per_nm2": 6.2, "r²SCAN": {"nearest_site_of_the_clean_cell_A": 1.93, "guest_to_neighbours_A": {"Ru": [2.19, 2.19, 2.22, 2.31, 2.31]}, "guest_Voronoi_volume_A3": 12.3, "largest_move_of_the_host_A": 0.29, "guest_Bader_charge_e": -0.57, "segregation_energy_eV": -1.22}}, {"form": "interstitial, on the plane", "such_places_per_nm2": 6.2, "r²SCAN": {"nearest_site_of_the_clean_cell_A": 1.57, "guest_to_neighbours_A": {"Ru": [2.21, 2.21, 2.22, 2.35, 2.35]}, "guest_Voronoi_volume_A3": 13.3, "largest_move_of_the_host_A": 0.72, "guest_Bader_charge_e": -0.56, "segregation_energy_eV": -1.03}}, {"form": "on a site of Ru, whose atom it has pushed into a hole, 1.2 Å from the plane", "such_places_per_nm2": 12.4, "r²SCAN": {"site_without_the_guest": {"neighbours": "10 Ru at a mean 2.63 Å", "Voronoi_volume_A3": 14.0}, "guest_off_that_site_A": 0.5, "guest_to_neighbours_A": {"Ru": [2.26, 2.37, 2.41, 2.43, 2.51]}, "guest_Voronoi_volume_A3": 14.1, "largest_move_of_the_host_but_for_the_pushed_atom_A": 0.38, "guest_Bader_charge_e": -0.55, "segregation_energy_eV": -0.8}}, {"form": "in place of Ru, 3.6 Å from the plane (the tightest site)", "such_places_per_nm2": 12.4, "r²SCAN": {"site_without_the_guest": {"neighbours": "12 Ru at a mean 2.67 Å", "Voronoi_volume_A3": 13.4}, "guest_off_that_site_A": 0.51, "guest_to_neighbours_A": {"Ru": [2.29, 2.29, 2.32, 2.77, 2.79, 2.81, 2.82, 2.86]}, "guest_Voronoi_volume_A3": 14.0, "largest_move_of_the_host_A": 0.19, "guest_Bader_charge_e": -0.49, "segregation_energy_eV": -0.58}}], "lowest_form": {"segregation_energy_eV": {"r²SCAN": -1.89, "PBEsol": -1.93, "RPBE": -1.71}, "agreement": "The methods agree on the sign. In r²SCAN, PBEsol and RPBE the boundary binds the guest. They span 0.22 eV, or 11% of the largest."}, "cohesion": {"method": "The cell is parted at the weakest cut that was found for the clean boundary (others may be as weak) by 13 Å of vacuum, with a dipole correction, and relaxed. The change in the work of separation is the guest's energy on the faces less that in its lowest form at the boundary (Rice and Wang's measure), so a positive one strengthens it and a negative one embrittles it. This is ideal brittle parting, with no plasticity, and it matters only as far as the guest gathers there. r²SCAN relaxed 4 of the potential's forms on the faces. Some places that would also draw an added Ru atom out of the perfect crystal aren't counted for an added guest.", "lab_check": "This sort passed its lab check, of the sign of a guest's effect on cohesion in metals. Most of those measurements are loose, and the size of the change is unchecked.", "doubts": ["Some of these results are doubtful; see the notes after them."], "with_the_guest_in_its_lowest_form_on_or_just_under_either_face": {"form": "1.6 Å beyond the outermost plane of a face, with one Ru site left empty 3.1 Å away", "r²SCAN": {"site_without_the_guest": {"neighbours": "6 Ru at a mean 2.61 Å"}, "guest_off_that_site_A": 3.12, "guest_to_neighbours_A": {"Ru": [2.39, 2.41]}, "largest_move_of_the_host_A": 0.08, "guest_Bader_charge_e": -0.52, "change_in_work_function_eV": 0.39, "segregation_energy_eV": -6.7}, "change_in_work_of_separation_eV_per_guest": {"r²SCAN": -4.82, "PBEsol": -4.55, "RPBE": -4.81}, "at_this_coverage": {"r²SCAN": {"J_m2": -1.2, "percent_of_the_clean_work": -23.8}}, "agreement": "The methods agree on the sign. In r²SCAN, PBEsol and RPBE it lowers the work of separation of the boundary. They span 0.27 eV, or 6% of the largest."}, "with_the_guest_left_where_that_cut_finds_it": "the same form", "notes_on_the_results": {"doubts": ["In r²SCAN, on the faces, the cell without the guest is magnetic, which may be an artefact."]}}, "structure": {"about": "The lowest form at the boundary, relaxed in r²SCAN, in Å, from the guest outwards. The boundary is normal to z.", "cell": [[4.684, -6.886, 0.0], [4.684, 6.886, 0.0], [0.0, 0.0, 25.767]], "atoms": "Cl 0.00 0.00 0.00; Ru -0.41 0.18 2.27; Ru 2.09 -0.89 -0.58; Ru 1.24 1.50 -1.41; Ru -0.40 -1.99 -1.41; Ru -1.17 0.45 -2.27; Ru 2.05 1.21 1.33; Ru -1.18 -2.33 1.30; Ru -1.19 2.65 -0.57; Ru -2.78 -0.89 -0.51; Ru -2.74 1.18 1.28; Ru 1.21 -0.63 -3.10; Ru 1.19 -3.28 0.08; Ru 1.99 -0.87 3.02; Ru 1.18 3.58 0.08; Ru -3.43 1.49 -1.37; Ru -2.71 -0.86 2.99; Ru -1.17 2.58 3.01; Ru -0.35 2.80 -3.09; Ru 1.18 -3.27 2.41; Ru 3.53 0.45 -2.34; Ru 1.19 1.45 3.86; Ru 2.03 -3.01 -2.32; Ru -0.40 -1.94 3.85; Ru 4.33 0.19 0.08; Ru -1.12 -1.69 -3.95; Ru 1.18 3.59 2.41; Ru -1.16 -4.29 -0.54; Ru -3.47 -0.64 -3.08; Ru 1.99 1.75 -3.96; Ru -0.35 0.69 -4.76; Ru -1.17 0.42 4.73; Ru -1.13 4.60 1.26; Ru 2.03 3.86 -2.31; Ru 4.32 0.17 2.42; Ru -2.69 1.73 -3.94; Ru -0.35 -4.06 -3.08; Ru -0.35 4.97 -1.37; Ru -1.17 -4.30 3.03; Ru -3.46 1.48 3.88; Ru 1.21 -2.77 -4.77; Ru 1.20 -0.65 5.57; Ru 3.50 0.43 4.80; Ru 2.00 -0.37 -5.63; Ru 2.01 -3.02 4.80; Ru -0.37 2.80 5.57; Ru -2.69 -0.37 -5.63; Ru -0.41 4.92 3.86; Ru 1.21 4.12 -4.77; Ru 2.00 3.86 4.80; Ru -1.14 3.07 -5.63; Ru -3.49 -0.65 5.57; Ru -1.12 5.20 -3.95; Ru -0.35 -1.44 -6.45; Ru -1.14 -1.70 6.41; Ru 1.21 2.00 -6.45; Ru -1.13 -3.81 -5.63; Ru -0.37 -4.08 5.58; Ru 1.96 1.74 6.43; Ru -2.71 1.73 6.42; Ru -0.36 0.67 7.23; Ru -1.13 0.94 -7.31; Ru -0.34 -6.21 -4.78; Ru 1.19 -2.77 7.25; Ru 1.99 -2.50 -7.31; Ru 1.17 -0.12 -8.08; Ru -2.69 -2.50 -7.31; Ru 3.55 0.95 -7.31; Ru 1.22 -4.88 -6.45; Ru -1.14 5.19 6.43; Ru 1.98 -0.38 8.11; Ru 1.19 4.12 7.25; Ru -0.36 5.44 -6.45; Ru -2.70 -0.37 8.11; Ru -1.15 3.07 8.11; Ru -0.32 3.33 -8.08; Ru -3.51 -0.12 -8.09; Ru -0.32 -3.56 -8.08; Ru -1.15 -3.82 8.11; Ru -0.37 -1.45 8.93; Ru -1.11 -1.18 -9.03; Ru 1.21 1.99 8.93; Ru 1.96 2.26 -9.03; Ru -0.36 -6.21 7.25; Ru -2.73 2.26 -9.03; Ru 3.58 -1.18 -9.03; Ru -1.14 0.94 9.78; Ru -0.34 1.16 -9.86; Ru 1.19 -2.29 -9.86; Ru 1.21 -4.89 8.93; Ru 1.98 -2.50 9.78; Ru 3.54 0.94 9.78; Ru -2.70 -2.51 9.78; Ru -0.37 5.44 8.93; Ru 1.16 -0.12 10.56; Ru 1.99 0.14 -10.48; Ru -2.70 0.14 -10.48; Ru 1.19 4.60 -9.86; Ru -1.14 -3.31 -10.48; Ru -0.32 3.32 10.56; Ru -3.52 -0.12 10.56; Ru -1.14 3.58 -10.48; Ru -0.32 -3.57 10.56; Ru -0.34 -5.73 -9.86; Ru -1.11 -1.18 11.50; Ru -0.35 -0.86 -11.64; Ru 1.95 2.26 11.50; Ru 1.20 2.59 -11.64; Ru -2.73 2.26 11.50; Ru 3.57 -1.18 11.50; Ru -0.34 1.16 12.34; Ru 1.20 -4.30 -11.64; Ru 1.19 -2.29 12.34; Ru 1.99 0.14 -12.81; Ru -2.70 0.14 -12.81; Ru -0.35 6.03 -11.64; Ru 1.19 4.60 12.34; Ru -1.14 -3.31 -12.81; Ru -1.14 3.58 -12.81; Ru -0.34 -5.73 12.34"}, "run_times": ["relaxations with the learned potential PET-MAD, which propose the guest's sites, 3 runs (96 to 120 atoms): 72 to 194 s each on 16 vCPUs (AMD EPYC, Intel Xeon).", "r²SCAN relaxation, 14 runs (96 to 121 atoms): 79 to 1,185 s each on 8 vCPUs (AMD EPYC, Intel Xeon).", "r²SCAN single point, with a search for lower electronic states, in the DFT code, 2 runs (96 atoms): 659 to 835 s each on 8 vCPUs (AMD EPYC).", "PBEsol stresses of the perfect crystal, for its lattice, in the DFT code (2 atoms): 13 s on 16 vCPUs (AMD EPYC).", "PBEsol single point, with a search for lower electronic states, in the DFT code, 2 runs (96 atoms): 377 to 493 s each on 8 vCPUs (AMD EPYC).", "RPBE stresses of the perfect crystal, for its lattice, in the DFT code (2 atoms): 13 s on 16 vCPUs (AMD EPYC).", "RPBE single point, with a search for lower electronic states, in the DFT code, 2 runs (96 atoms): 423 to 478 s each on 8 vCPUs (AMD EPYC).", "r²SCAN single point, with a search for lower electronic states, in the DFT code, 2 runs (120 atoms): 40 to 103 s each on one H200.", "r²SCAN single point, with a search for lower electronic states, in the DFT code, 7 runs (120 to 121 atoms): 718 to 1,910 s each on 16 vCPUs (AMD EPYC, Intel Xeon).", "PBEsol single point, with a search for lower electronic states, in the DFT code (120 atoms): 272 s on 16 vCPUs (AMD EPYC).", "PBEsol single point, with a search for lower electronic states, in the DFT code, 2 runs (120 atoms): 30 to 36 s each on one H200.", "RPBE single point, with a search for lower electronic states, in the DFT code (120 atoms): 934 s on 16 vCPUs (Intel Xeon).", "RPBE single point, with a search for lower electronic states, in the DFT code, 2 runs (120 atoms): 26 to 44 s each on one H200.", "r²SCAN relaxation, 6 runs (120 to 121 atoms): 635 to 1,690 s each on 16 vCPUs (AMD EPYC, AMD EPYC 9755, Intel Xeon, Intel Xeon 6975P-C).", "r²SCAN single point, with a search for lower electronic states, in the DFT code, 3 runs (120 to 121 atoms): 124 to 181 s each on one H100.", "r²SCAN relaxation (120 atoms): 28 s on one H100.", "PBEsol single point, with a search for lower electronic states, in the DFT code (120 atoms): 37 s on one H100.", "RPBE single point, with a search for lower electronic states, in the DFT code (120 atoms): 48 s on one H100."]}